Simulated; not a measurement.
{"formula": "Zr4MnGa3", "space_group": "Pmm2", "property": "altermagnetism and spin splitting", "method": {"name": "r²SCAN", "program": "dft", "known_error": "Its classing of a given order agreed with a second analysis for all 137 antiferromagnets in our tests, so it is as sure as the calculated order and structure."}, "notes": ["The remaining notes are on the crystal's structure and ground state.", "r²SCAN can give a metal moments that are too large, or that the real one lacks, and can choose the wrong order."], "values": {"is_altermagnet": false, "largest_spin_moment_within_a_sphere_μB": 3.31}, "structure": {"cell": {"a": 3.804, "b": 3.905, "c": 10.34}, "sites": [["Zr", "1a", 0, 0, 0], ["Zr", "1b", 0, 0.5, 0.2933], ["Zr", "1c", 0.5, 0, 0.4988], ["Zr", "1d", 0.5, 0.5, 0.7924], ["Mn", "1a", 0, 0, 0.7246], ["Ga", "1b", 0, 0.5, 0.5666], ["Ga", "1c", 0.5, 0, 0.2255], ["Ga", "1d", 0.5, 0.5, 0.0707]], "relaxed_in": "r²SCAN", "starting_structure": "a guess, made by putting other elements into a known structure and scaling its cell"}, "ground_state": {"method": "r²SCAN", "program": "dft", "energy_above_hull_meV_per_atom": 57, "magnetic_order": "antiferromagnetic"}, "notes_on_the_results": {"notes": ["In the calculated order, spins are parallel out to 8.69 Å, and opposed in all of the Mn–Mn pairs at 10.34 Å and in none at 10.90 Å. The real crystal's pattern can be another.", "It isn't an altermagnet, since a translation takes one spin's atoms to the other's, which makes the two spins' bands the same at every k-point. None of the orders that were searched is one."]}}